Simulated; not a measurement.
{"series": "Thermal ALD from Co(CO)3(NO) and SiHCl3 and then H2", "what_changes": "the film or its face", "about": "These values are gathered from the members' own records, and the series may have further members that aren't given here. A pair of members is compared in the methods that have both. The methods disagree on it if two put it in opposite orders, each by more than any stated margin, and it's otherwise too close to tell if one is within that margin. Signs are counted likewise. A percentage is null where the mean size is within the margin. Agreement between methods doesn't show that they're right.", "quantities": [{"quantity": "the width of the film's window of self-limited growth up to 400 °C, in K (25 for each temperature in it)", "methods_and_checks": ["Our own mean-field simulations of thermal ALD on one face of the film, every 25 °C from 50 to 650 °C, with rate constants from plane-wave DFT: rev-vdW-DF2's structures and vibrations, and each functional's single points. Doses are 10 Pa of the precursor for 2 s and 100 Pa of each co-reactant for 10 s. optB88-vdW is close kin to rev-vdW-DF2, and RPBE has no dispersion, which can give a molecule a false barrier to landing. The model has only the film's own surface and buries free carbon only where a quantity says so, so it can miss the decomposition that ends a real window. It assumes that by-products never return, so that an uphill cycle can run, that a dose of Si or B limits itself, and that just one layer of a compound film can react in a cycle, and mixes freely. It also assumes that H and a co-reactant's own species don't crowd the precursor's, though in DFT's layers they do. Many windows rest on that, so a note gives rev-vdW-DF2's value with shared crowding where it differs. Each cycle has its own list of steps, whose choice can change a carbon-bearing precursor's growth hundreds of times, and decide whether there is any. A full layer can jam, since a step's products need their whole size in it, which can give a false lack of growth. Growth can be very sensitive to those sizes: making one residue 7% smaller cut one cycle's a hundredfold, and giving fragments that differ only in H their own sizes, in place of one, moved some onsets by over 200 K, in several functionals alike. Growth counts as the film's where it's near its composition, the precursor doesn't go on depositing with its residues, and no one foreign solid stays favoured, with over one atom a nm² of its foreign elements on the face, through all the doses (in unlimited growth, the precursor's) of the last cycle, or of most of the last ones where they swing. One usually is after some dose, so a real film may be impure. Growth doesn't count as self-limited where a longer dose of the precursor, or of a co-reactant with Al or Zn, was found to raise the deposit steeply, to several layers. All four functionals put every checked deposition from a halide, a carbonyl or RuO4 too far uphill, by about half of its enthalpy's mean size, so a lack of growth, or etching, may be false even where they agree. This model missed our pass mark against published processes (70% of each outcome right, and temperatures within 50 K, better than guessing their median and 75% in order). So did an earlier version, whose cases guided its changes. It ran at its own doses, on flat faces, and is fitted to no case, but wasn't built blind to any. Growth counted, self-limited or not, at any temperature that the paper tried, unless one foreign solid stayed favoured. The figures are rev-vdW-DF2's. Its new cases are too few for a pass. Of 6 processes that grew the metal, it grew it in 3, but all of those are just old cases with one more dose. In 6 that grew an oxide or a nitride, it grew no metal, but nothing else either. For 7 precursors, its temperatures of decomposition were a mean 219 K from the published ones (42% of the absolute temperature; +162 K with its sign), or 120 K (23%; +40 K) if their carbon can become graphite, against 85 K for guessing their median. Many of the published ones are only upper bounds, and one is disputed. On the old cases, which are no test of the changes, it grew the metal in 19 of the 24 that did (RPBE in 4, and rev-vdW-DF2 in 2 if every adsorbate crowds every other), and wrongly in 3 of the 11 that didn't. It was off by 78 K (16%; +58 K) in 18 lowest reported temperatures of growth, against 47 K for guessing, and by 267 K (50%; +255 K) in 8 of decomposition, or 126 K (24%; +37 K) with graphite, against 86 K. Temperatures outside 50 to 650 °C count as those ends, and without graphite 9 of the 15 precursors didn't decompose below 650 °C. Most of the processes that grew the metal burn the ligands of Ru, Rh or Ir, and none confirms the model's growth from a chloride, or of a silicide or an aluminide. The model also missed our pass mark on published processes for Co, Cu, Ni, Pt, W and four nitrides, with no silicide or aluminide among them. They were listed beforehand, but the model was then changed after runs on closely related cycles, and a few weren't calculated. In rev-vdW-DF2 it grew the metal in 13 of 15 that did (7 if every adsorbate crowds every other, and 4 in RPBE), though two of those were only a Cu precursor's own decomposition. The count stayed at 13 until more of nitrogen's steps were added, which made it 14, but that came after these results had been seen, so the gain is no test. It grew the metal in just 2 of 12 more that had been set aside as poorer tests. It grew a conducting nitride in 2 of 10 that did, and only from 450 °C. Of 28 that gave an oxide, another nitride or nothing, it wrongly grew the conductor in 11 (4 with that crowding), and nothing in 14. With O₂ or O₃ as the only co-reactant, all 12 processes of Co, Cu, Ni and W really gave oxides, but it gave the metal in 7. It was off by a mean 122 K (23% of the absolute temperature; +89 K with its sign) in 11 lowest reported temperatures of growth, most of all on the nitrides, against 79 K for guessing their median. In 11 temperatures of decomposition, many only bounds and none on Cu or Ni, it was off by 264 K (51%; +264 K), or 135 K (26%; +84 K) with graphite, against 66 K. Those figures count as 650 °C the 2 that didn't grow below that, and the 7 that didn't decompose (1 with graphite)."], "members": [{"member": "CoSi(100)", "note": "At 225 to 325 °C in RPBE the deposit's ratio of Si to Co is over an eighth off 1, so some or all of it is another silicide or the metal, though it counts as CoSi. Any metal from the precursor by itself grows at this compound face's rates, though it would soon cover the face, so such growth may be false. The precursor's carbon has no sink in the model's main runs, so any that stays shuts the face, and limits the growth by assumption. A lack of deposition by the precursor alone, or a window's upper end, is therefore no sign that it's stable. In the other limit, if its carbon can also become graphite with no barrier, which may be too easy, the precursor alone first goes on depositing at 200 °C in rev-vdW-DF2. Only bare C atoms and chains become graphite, so any other fragments can jam the face, and delay that by over 100 K. Growth counts as self-limited at 400 to 425 °C in rev-vdW-DF2, though it's unlimited at a lower temperature. Only thresholds tell the two apart, so it may still rise in step with the dose. Growth counts as self-limited at 350 to 425 °C in optB88-vdW, but may not be saturated, since at up to 100 K less the deposit rises steeply with a longer dose. At 150 °C in r²SCAN+rVV10 the cycles don't settle, but swing, and their mean is given. Such swings need the model's uniform layer, and may not be real. Up to 400 °C the film is etched as CoCl2 in only some functionals (400 °C in RPBE), so that may be their error. Near or below the simulated amounts of N* and O*, DFT's layers rebuild the face or react, so their saturation is unsure, and a real face may go on reacting.", "rev-vdW-DF2": 0.0, "r²SCAN+rVV10": 0.0, "optB88-vdW": 0.0, "RPBE": 125.0}, {"member": "CoSi₂(110)", "note": "The precursor's carbon has no sink in the model's main runs, so any that stays shuts the face, and limits the growth by assumption. A lack of deposition by the precursor alone, or a window's upper end, is therefore no sign that it's stable. In the other limit, if its carbon can also become graphite with no barrier, which may be too easy, the precursor alone still stops up to 650 °C in rev-vdW-DF2. Other residues, or fragments that don't reach bare C, can still shut the face, so that is no sign of stability either. Up to 400 °C the film is etched as CoCl2 in only some functionals (400 °C in r²SCAN+rVV10; 400 °C in optB88-vdW), so that may be their error. Near or below the simulated amounts of N* and O*, DFT's layers rebuild the face or react, so their saturation is unsure, and a real face may go on reacting.", "rev-vdW-DF2": 0.0, "r²SCAN+rVV10": 0.0, "optB88-vdW": 0.0, "RPBE": 0.0}, {"member": "CoSi₂(111)", "note": "The precursor's carbon has no sink in the model's main runs, so any that stays shuts the face, and limits the growth by assumption. A lack of deposition by the precursor alone, or a window's upper end, is therefore no sign that it's stable. In the other limit, if its carbon can also become graphite with no barrier, which may be too easy, the precursor alone still stops up to 650 °C in rev-vdW-DF2. Other residues, or fragments that don't reach bare C, can still shut the face, so that is no sign of stability either. Near or below the simulated amounts of O*, DFT's layers rebuild the face or react, so their saturation is unsure, and a real face may go on reacting.", "rev-vdW-DF2": 0.0, "r²SCAN+rVV10": 0.0, "optB88-vdW": 0.0, "RPBE": 0.0}], "agreement": {"margin": 25.0, "all methods but RPBE": {"on_each_member's_sign": {"agree": 0, "disagree": 0, "too_close_to_tell": 3}, "on_each_pair's_order": {"agree": 0, "disagree": 0, "too_close_to_tell": 3}}, "all methods": {"on_each_member's_sign": {"agree": 0, "disagree": 0, "too_close_to_tell": 3}, "on_each_pair's_order": {"agree": 0, "disagree": 0, "too_close_to_tell": 3}}, "r²SCAN+rVV10 against rev-vdW-DF2": {"on_each_member's_sign": {"agree": 0, "disagree": 0, "too_close_to_tell": 3}, "on_each_pair's_order": {"agree": 0, "disagree": 0, "too_close_to_tell": 3}, "mean_difference": 0.0, "mean_absolute_difference_as_percent_of_the_mean_size": null, "mean_absolute_difference_in_changes_between_members_as_percent_of_their_mean_size": null}, "optB88-vdW against rev-vdW-DF2": {"on_each_member's_sign": {"agree": 0, "disagree": 0, "too_close_to_tell": 3}, "on_each_pair's_order": {"agree": 0, "disagree": 0, "too_close_to_tell": 3}, "mean_difference": 0.0, "mean_absolute_difference_as_percent_of_the_mean_size": null, "mean_absolute_difference_in_changes_between_members_as_percent_of_their_mean_size": null}, "RPBE against rev-vdW-DF2": {"on_each_member's_sign": {"agree": 0, "disagree": 0, "too_close_to_tell": 3}, "on_each_pair's_order": {"agree": 0, "disagree": 0, "too_close_to_tell": 3}, "mean_difference": 41.7, "mean_absolute_difference_as_percent_of_the_mean_size": null, "mean_absolute_difference_in_changes_between_members_as_percent_of_their_mean_size": null}}}]}